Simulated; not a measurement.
{"series": "Wet etching by OH⁻, with 3 further water molecules: SiH₂(OH) bound to a dopant", "what_changes": "the group that leaves", "about": "These values are gathered from the members' own records, and the series may have further members that aren't given here. A pair of members is compared in the methods that have both. The methods disagree on it if two put it in opposite orders, each by more than any stated margin, and it's otherwise too close to tell if one is within that margin. Signs are counted likewise. A percentage is null where the mean size is within the margin. Agreement between methods doesn't show that they're right.", "quantities": [{"quantity": "the free-energy barrier at 25 °C, in kJ/mol, as the largest rise from the separate reactants, their complex or an intermediate", "methods_and_checks": ["Each cluster is a free molecule, whose name gives the bond that breaks after a dash, or as atoms 1 and 2 of its SMILES, and one step's rate isn't a film's etch rate. The functionals' values are def2-TZVPD single points by PySCF 2.15.1, in SMD water unless another continuum is named, on B3LYP-D4's structures, which a learned potential proposed, and with B3LYP-D4's vibrations. Any CCSD(T) is Psi4 1.11's DLPNO, with MP2's correction to the basis limit and ωB97M-V's solvation. The separate reactants are the cluster alone, and the etchant with its waters, each at 1 mol/L but for water, which is pure. Every method's barrier is along the path whose top is the lowest found by ωB97M-V, though it may start from a minimum beside that path, and every method's highest free energy is on that same path, which needn't be the lowest by the other methods. These calculations missed their check against measurements. ωB97M-V's barriers are 13 kJ/mol (17%) off on average for molecules in water, and order 49 of 53 clearly different pairs rightly, but its differences are about as far off as the measured ones are large. Against films' etch rates it's 27 kJ/mol (30%) off for Si, Ge and their compounds, and 44 (54%) too low for metals' oxides. It orders only 24 of 35 clear pairs of films rightly, and wrongly makes nitride faster than silica in dilute HF, and Ge slower than Si in H₂O₂.", "Water's own path also runs in such a bath, so a barrier above water's doesn't mean that this etchant slows the step."], "members": [{"member": "SiH₂(OH)–SiH₃", "note": "Associative.", "ωB97M-V": 50.0, "PBE0-D3(BJ)": 53.0, "r²SCAN-D4": 50.1, "LC-ωPBE-D3(BJ)": 51.5, "CCSD(T)": 58.5, "ωB97M-V in C-PCM": 47.8}, {"member": "SiH₂(OH)–BH₃⁻", "note": "Direct. Its record lists a doubt.", "ωB97M-V": 159.1, "PBE0-D3(BJ)": 150.1, "r²SCAN-D4": 135.9, "LC-ωPBE-D3(BJ)": 160.0, "CCSD(T)": 159.4, "ωB97M-V in C-PCM": 164.3}, {"member": "SiH₂(OH)–PH₂", "note": "Associative.", "ωB97M-V": 56.6, "PBE0-D3(BJ)": 57.9, "r²SCAN-D4": 55.2, "LC-ωPBE-D3(BJ)": 56.9, "CCSD(T)": 65.1, "ωB97M-V in C-PCM": 54.4}, {"member": "SiH₂(OH)–AsH₂", "note": "Associative.", "ωB97M-V": 52.3, "PBE0-D3(BJ)": 57.1, "r²SCAN-D4": 53.5, "LC-ωPBE-D3(BJ)": 54.3, "CCSD(T)": 60.7, "ωB97M-V in C-PCM": 51.9}, {"member": "SiH₂(OH)–SbH₂", "note": "Associative.", "ωB97M-V": 52.1, "PBE0-D3(BJ)": 57.6, "r²SCAN-D4": 53.5, "LC-ωPBE-D3(BJ)": 54.1, "CCSD(T)": 61.0, "ωB97M-V in C-PCM": 51.3}], "agreement": {"margin": 4.0, "all methods": {"on_each_member's_sign": {"agree": 5, "disagree": 0}, "on_each_pair's_order": {"agree": 5, "disagree": 0, "too_close_to_tell": 5}}, "PBE0-D3(BJ) against ωB97M-V": {"on_each_member's_sign": {"agree": 5, "disagree": 0}, "on_each_pair's_order": {"agree": 5, "disagree": 0, "too_close_to_tell": 5}, "mean_difference": 1.12, "mean_absolute_difference_as_percent_of_the_mean_size": 6.4, "mean_absolute_difference_in_changes_between_members_as_percent_of_their_mean_size": 14.6}, "r²SCAN-D4 against ωB97M-V": {"on_each_member's_sign": {"agree": 5, "disagree": 0}, "on_each_pair's_order": {"agree": 5, "disagree": 0, "too_close_to_tell": 5}, "mean_difference": -4.38, "mean_absolute_difference_as_percent_of_the_mean_size": 7.4, "mean_absolute_difference_in_changes_between_members_as_percent_of_their_mean_size": 23.3}, "LC-ωPBE-D3(BJ) against ωB97M-V": {"on_each_member's_sign": {"agree": 5, "disagree": 0}, "on_each_pair's_order": {"agree": 5, "disagree": 0, "too_close_to_tell": 5}, "mean_difference": 1.34, "mean_absolute_difference_as_percent_of_the_mean_size": 1.8, "mean_absolute_difference_in_changes_between_members_as_percent_of_their_mean_size": 2.0}, "CCSD(T) against ωB97M-V": {"on_each_member's_sign": {"agree": 5, "disagree": 0}, "on_each_pair's_order": {"agree": 7, "disagree": 0, "too_close_to_tell": 3}, "mean_difference": 6.92, "mean_absolute_difference_as_percent_of_the_mean_size": 9.3, "mean_absolute_difference_in_changes_between_members_as_percent_of_their_mean_size": 7.8}, "ωB97M-V in C-PCM against ωB97M-V": {"on_each_member's_sign": {"agree": 5, "disagree": 0}, "on_each_pair's_order": {"agree": 5, "disagree": 0, "too_close_to_tell": 5}, "mean_difference": -0.08, "mean_absolute_difference_as_percent_of_the_mean_size": 2.9, "mean_absolute_difference_in_changes_between_members_as_percent_of_their_mean_size": 7.5}}}, {"quantity": "the path's highest free energy above the separate reactants at 25 °C, in kJ/mol", "methods_and_checks": ["Each cluster is a free molecule, whose name gives the bond that breaks after a dash, or as atoms 1 and 2 of its SMILES, and one step's rate isn't a film's etch rate. The functionals' values are def2-TZVPD single points by PySCF 2.15.1, in SMD water unless another continuum is named, on B3LYP-D4's structures, which a learned potential proposed, and with B3LYP-D4's vibrations. Any CCSD(T) is Psi4 1.11's DLPNO, with MP2's correction to the basis limit and ωB97M-V's solvation. The separate reactants are the cluster alone, and the etchant with its waters, each at 1 mol/L but for water, which is pure. Every method's barrier is along the path whose top is the lowest found by ωB97M-V, though it may start from a minimum beside that path, and every method's highest free energy is on that same path, which needn't be the lowest by the other methods. These calculations missed their check against measurements. ωB97M-V's barriers are 13 kJ/mol (17%) off on average for molecules in water, and order 49 of 53 clearly different pairs rightly, but its differences are about as far off as the measured ones are large. Against films' etch rates it's 27 kJ/mol (30%) off for Si, Ge and their compounds, and 44 (54%) too low for metals' oxides. It orders only 24 of 35 clear pairs of films rightly, and wrongly makes nitride faster than silica in dilute HF, and Ge slower than Si in H₂O₂.", "Water's own path also runs in such a bath, so a barrier above water's doesn't mean that this etchant slows the step."], "members": [{"member": "SiH₂(OH)–SiH₃", "PBE0-D3(BJ)": 42.2, "r²SCAN-D4": 33.4, "LC-ωPBE-D3(BJ)": 47.7, "CCSD(T)": 46.5, "ωB97M-V in C-PCM": 33.4}, {"member": "SiH₂(OH)–BH₃⁻", "ωB97M-V": 159.1, "PBE0-D3(BJ)": 150.1, "r²SCAN-D4": 135.9, "LC-ωPBE-D3(BJ)": 160.0, "CCSD(T)": 159.4, "ωB97M-V in C-PCM": 164.3}, {"member": "SiH₂(OH)–PH₂", "ωB97M-V": 44.2, "PBE0-D3(BJ)": 45.2, "r²SCAN-D4": 37.2, "LC-ωPBE-D3(BJ)": 50.2, "CCSD(T)": 49.2, "ωB97M-V in C-PCM": 36.8}, {"member": "SiH₂(OH)–AsH₂", "ωB97M-V": 40.5, "PBE0-D3(BJ)": 43.6, "r²SCAN-D4": 37.0, "LC-ωPBE-D3(BJ)": 45.6, "CCSD(T)": 45.3, "ωB97M-V in C-PCM": 35.6}, {"member": "SiH₂(OH)–SbH₂", "ωB97M-V": 40.8, "PBE0-D3(BJ)": 44.4, "r²SCAN-D4": 37.8, "LC-ωPBE-D3(BJ)": 45.8, "CCSD(T)": 45.2, "ωB97M-V in C-PCM": 34.8}]}]}